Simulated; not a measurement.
{"material": "Pmmm KAuO₂(001) on R-3m Ba₃As₂O₈(01-15)", "family": "junctions of semiconductors and insulators", "design": {"substrate": "Ba3As2O8", "film": "KAuO2", "fit": 1}, "method": "One abrupt interface between two stoichiometric slabs in vacuum, at 0 K, with the film strained to the substrate. Indices are on the axes of each space group's standard setting. Each crystal was relaxed beforehand in r²SCAN+rVV10 in VASP. The learned potential PET-MAD ranked its faces and endings, and with D3 chose the arrangement, and but for magnetic metals and some other magnets set the film's thinning and inner displacements and each slab's far face, which DFT holds as they are. r²SCAN+rVV10 in our DFT code (PAW, 480 eV, dipole correction) relaxed up to 6 Å on each side of the interface, and the same atoms of each slab alone, for up to three pairs of endings. The values are those of the pair with the highest work of separation less the cost of its two cuts, which is the potential's less what the bare slabs gain in DFT. Band edges are those of the unstrained bulk crystals in HSE06, plus any spin–orbit shift from r²SCAN in VASP, lined up by the atoms' potentials in each slab's middle, and followed to the interface along any field there.", "check_against_measurements": {"summary": "The valence offsets were compared with published measurements on 103 pairs, whatever face was measured, and the conduction offsets on 40, many of them derived from measured gaps. They were 0.91 and 0.93 eV off (root mean square). Half of the valence offsets were within 0.38 eV, but 19 missed by over 1 eV, and the worst by 3.9 eV. Sorted afterwards, those with a face that is said to be made neutral by a partly filled plane, or with a warning of a field, did no better than predicting no change, and those with a gap of over 6 eV were about 1.2 eV off. The work and the dipole are unchecked. About a fifth of the library was added after this comparison: most of its magnets, ordered alloys and semimetals, every crystal of over 24 atoms, and those with Pr, Nd or a noble gas.", "properties": {"valence offset": {"bar": "missed, with a mean error in a change of 0.92 eV, against a bar of 0.35 and 1.76 for predicting no change", "least_change_taken_as_resolved": "0.95 eV"}, "conduction offset": {"bar": "missed, with a mean error in a change of 0.70 eV, against a bar of 0.35 and 1.42 for predicting no change", "least_change_taken_as_resolved": "0.95 eV"}}}, "known_limit": "Our DFT code often warns that a k-mesh, which is shifted off Γ, lacks the crystal's symmetry. For 107 bulk crystals with that warning, the HSE06 gaps were within 0.1 eV of VASP's. Its effect on the slabs is untested.", "warnings": ["Nothing tests how far the two crystals would react in time, or whether this interface could be grown. Other faces, endings or oxygen contents can give very different values."], "caution": "Some of these results are doubtful; see the notes after them.", "substrate": {"formula": "Ba3As2O8", "space_group": "R-3m", "lattice_lengths_A": [5.752, 5.752, 21.204], "face": "(01-15)", "cells_in_the_ending": 1, "outer_planes_before_relaxing": "O₃, O at 0.7 Å, Ba₃As₂ at 1.2 Å, O at 1.7 Å", "on_the_relaxed_bare_face": "each element's outermost atom lies at a depth of 0.0 Å for O, 1.0 Å for As and 1.0 Å for Ba", "hse06_gap_eV": 6.27, "r2scan_rvv10_gap_without_spin_orbit_coupling_eV": 5.1, "spin_orbit_coupling_included": true, "bare_ionisation_energy_eV": 7.75, "bare_electron_affinity_eV": 1.48}, "film": {"formula": "KAuO2", "space_group": "Pmmm", "lattice_lengths_A": [3.025, 3.519, 5.806], "face": "(001)", "cells_in_the_ending": 2, "outer_planes_before_relaxing": "K, O₂ at 1.6 Å, Au₂ at 2.9 Å", "on_the_relaxed_bare_face": "each element's outermost atom lies at a depth of 0.0 Å for K, 1.2 Å for O and 2.5 Å for Au", "note": "The lattice lengths are the unstrained crystal's, and the bare levels the strained film's.", "hse06_gap_eV": 2.9, "r2scan_rvv10_gap_without_spin_orbit_coupling_eV": 1.52, "spin_orbit_coupling_included": true, "bare_ionisation_energy_eV": 2.72, "bare_electron_affinity_eV": -0.18}, "fit": "6 cells of KAuO₂(001) on 1 of Ba₃As₂O₈(01-15), with [100] along [2-1-10], in 62.7 Å² and 174 atoms; the film is strained by +3.3% and −4.9% in the plane and +1.2% along its normal", "values": {"valence_offset_eV": 4.78, "conduction_offset_eV": 1.41, "work_of_separation_J_per_m2": 0.21, "shortest_distance_across_A": 2.96, "interface_dipole_eV": -0.25, "alignment": "staggered (type II), with the lower conduction edge in Ba₃As₂O₈ and the higher valence edge in KAuO₂"}, "standard_errors": {}, "definitions": {"valence_offset_eV": "The film's valence edge less the substrate's.", "conduction_offset_eV": "The film's conduction edge less the substrate's.", "work_of_separation_J_per_m2": "The energy to part the interface into two relaxed slabs, with the film still strained.", "shortest_distance_across_A": "The shortest distance between an atom of the substrate and one of the film.", "interface_dipole_eV": "How far joining raises the film's levels against the substrate's, from where a common vacuum level puts them."}, "search": ["the learned potential PET-MAD, with D3's dispersion, relaxed 32 placings, and has a work of separation of 0.52 J/m² for this one", "Ba₃As₂O₈ ends, before relaxing and in one cell of its face, in O₃, O at 0.7 Å, Ba₃As₂ at 1.2 Å, O at 1.7 Å", "KAuO₂(001) is made neutral by a partly filled outer plane, and ends, before relaxing and in 2 cells of its face, in K, O₂ at 1.6 Å, Au₂ at 2.9 Å"], "other_endings": [], "bonding": "shortest distance across 2.96 Å (K–O, the film's atom first); contacts within 1.17 times their covalent radii and 0.7 Å of both atoms' shortest: K–O 3.2 per nm² at 2.96–3.11 Å, K–As 3.2 per nm² at 3.58–3.73 Å, K–Ba 1.6 per nm² at 3.60 Å", "structure": {"cell_A": [[5.752, 0.0, 0.0], [-2.876, 10.903, 0.0], [0.0, 0.0, 57.6]], "symbols": "O O O O As Ba Ba Ba As O O O O O O O O As Ba Ba Ba As O O O O O O O O As Ba Ba Ba As O O O O O O O O As Ba Ba Ba As O O O O O O O O As Ba Ba Ba As O O O O O O O O As Ba Ba Ba As O O O O K O O Au Au O O K K O O Au Au O O K K O O Au Au O O K K O O Au Au O O K K O O Au Au O O K K O O Au Au O O K K O O Au Au O O K K O O Au Au O O K K O O Au Au O O K K O O Au Au O O K K O O Au Au O O K K O O Au Au O O K", "substrate_atoms": 78, "positions_from_the_learned_potential_A": [[0.49, 1.59, 6.98], [1.4, 5.03, 7.12], [4.27, 4.91, 7.26], [2.94, 9.75, 7.62], [-0.02, 5.18, 8.02], [0.03, 9.5, 8.26], [2.69, 2.91, 8.01], [2.88, 7.0, 8.17], [0.12, 0.47, 8.16], [-0.05, 6.86, 8.47], [4.38, 0.8, 8.94], [1.39, 0.64, 9.31], [0.13, 4.24, 9.43], [2.89, 5.57, 10.26], [-1.47, 8.68, 10.33], [1.5, 8.69, 10.29], [2.88, 2.83, 10.79], [2.89, 8.91, 11.26], [-0.01, 2.38, 11.19], [0.0, 6.6, 11.32], [2.87, 0.06, 11.51], [2.88, 4.4, 11.47], [2.85, 10.5, 11.85], [1.49, 4.59, 12.43], [4.26, 4.59, 12.43], [2.88, 7.81, 12.53], [0.0, 9.25, 13.41], [4.26, 1.57, 13.51], [1.49, 1.57, 13.51], [0.0, 6.55, 14.1], [2.88, 1.8, 14.47], [2.88, 6.14, 14.5], [2.88, 10.43, 14.59], [0.0, 3.81, 14.68], [0.0, 8.15, 14.7], [2.88, 3.4, 15.07], [-1.39, 8.38, 15.66], [1.39, 8.38, 15.66], [2.88, 0.7, 15.76], [0.0, 2.14, 16.64], [1.39, 5.36, 16.74], [-1.39, 5.36, 16.74], [2.88, 10.35, 17.33], [0.0, 5.59, 17.7], [0.0, 9.93, 17.73], [2.88, 3.32, 17.82], [2.88, 7.6, 17.9], [0.0, 1.04, 17.93], [0.0, 7.19, 18.3], [4.36, 1.27, 18.89], [1.39, 1.27, 18.89], [-0.0, 4.5, 18.99], [2.88, 5.93, 19.87], [-1.49, 9.15, 19.97], [1.49, 9.15, 19.97], [2.9, 3.24, 20.59], [2.88, 9.38, 20.91], [0.01, 2.8, 20.83], [-0.01, 7.12, 21.04], [2.89, 0.48, 21.16], [2.87, 4.84, 21.15], [-0.01, 0.07, 21.54], [1.48, 5.1, 22.11], [4.24, 5.08, 22.14], [2.86, 8.31, 22.22], [-0.11, 9.62, 23.13], [4.22, 1.98, 23.55], [1.47, 2.18, 23.1], [0.03, 6.93, 23.98], [2.71, 2.33, 24.28], [2.86, 6.72, 24.18], [-2.71, 10.75, 24.18], [-0.05, 4.21, 24.13], [0.01, 8.59, 24.48], [2.79, 3.95, 24.83], [-1.41, 8.71, 25.39], [1.47, 8.82, 25.29], [2.25, 1.28, 25.49], [-0.08, 3.12, 50.62], [4.24, 4.94, 49.44], [-1.52, 8.57, 49.44], [-0.08, 8.52, 48.06], [-0.08, 4.99, 48.06], [4.24, 4.93, 46.67], [-1.52, 8.57, 46.67], [-0.07, 3.12, 45.12], [-0.07, 6.75, 45.12], [4.24, 4.93, 43.57], [-1.51, 8.57, 43.57], [-0.07, 8.57, 42.18], [-0.07, 4.93, 42.18], [4.24, 4.93, 40.79], [-1.51, 8.57, 40.79], [-0.07, 3.12, 39.24], [-0.07, 6.75, 39.24], [4.24, 4.93, 37.7], [-1.51, 8.57, 37.7], [-0.07, 8.57, 36.3], [-0.07, 4.93, 36.3], [4.24, 4.93, 34.91], [-1.51, 8.57, 34.91], [-0.07, 3.12, 33.37], [-0.07, 6.75, 33.37], [4.23, 4.93, 31.77], [-1.51, 8.56, 31.9], [-0.07, 8.62, 30.52], [-0.08, 4.91, 30.37], [4.23, 4.95, 29.0], [-1.51, 8.58, 29.16], [-0.08, 6.96, 27.78], [2.79, 6.75, 50.62], [1.36, 8.57, 49.44], [4.24, 1.3, 49.44], [-0.08, 1.25, 48.06], [2.8, 8.62, 48.06], [1.36, 8.57, 46.67], [4.24, 1.3, 46.67], [2.8, 6.75, 45.12], [2.8, 10.38, 45.12], [1.36, 8.57, 43.57], [4.24, 1.3, 43.57], [-0.07, 1.3, 42.18], [2.8, 8.57, 42.18], [1.36, 8.57, 40.79], [4.24, 1.3, 40.79], [2.8, 6.75, 39.24], [2.8, 10.38, 39.24], [1.36, 8.57, 37.7], [4.24, 1.3, 37.7], [-0.07, 1.3, 36.3], [2.8, 8.57, 36.3], [1.36, 8.57, 34.91], [4.24, 1.3, 34.91], [2.8, 6.75, 33.37], [2.8, 10.38, 33.37], [1.36, 8.57, 31.9], [4.23, 1.29, 31.86], [-0.09, 1.31, 30.47], [2.8, 8.54, 30.52], [1.37, 8.59, 29.16], [4.23, 1.24, 29.1], [2.84, 10.28, 27.79], [-0.08, 10.39, 50.62], [1.36, 1.3, 49.44], [1.36, 4.93, 49.44], [2.8, 4.88, 48.06], [2.8, 1.35, 48.06], [1.36, 1.3, 46.67], [1.36, 4.93, 46.67], [-0.07, 10.38, 45.12], [2.8, 3.12, 45.12], [1.36, 1.3, 43.57], [1.36, 4.93, 43.57], [2.8, 4.93, 42.18], [2.8, 1.3, 42.18], [1.36, 1.3, 40.79], [1.36, 4.93, 40.79], [-0.07, 10.38, 39.24], [2.8, 3.12, 39.24], [1.36, 1.3, 37.7], [1.36, 4.93, 37.7], [2.8, 4.93, 36.3], [2.8, 1.3, 36.3], [1.36, 1.3, 34.91], [1.36, 4.93, 34.91], [-0.07, 10.38, 33.37], [2.8, 3.12, 33.37], [1.36, 1.3, 31.85], [1.36, 4.94, 31.77], [2.79, 4.99, 30.37], [2.79, 1.23, 30.46], [1.35, 1.25, 29.1], [1.35, 4.97, 29.0], [2.76, 2.99, 27.75]], "relaxed_positions_A": [[0.49, 1.59, 6.98], [1.4, 5.03, 7.12], [4.27, 4.91, 7.26], [2.94, 9.75, 7.62], [-0.02, 5.18, 8.02], [0.03, 9.5, 8.26], [2.69, 2.91, 8.01], [2.88, 7.0, 8.17], [0.12, 0.47, 8.16], [-0.05, 6.86, 8.47], [4.38, 0.8, 8.94], [1.39, 0.64, 9.31], [0.13, 4.24, 9.43], [2.89, 5.57, 10.26], [-1.47, 8.68, 10.33], [1.5, 8.69, 10.29], [2.88, 2.83, 10.79], [2.89, 8.91, 11.26], [-0.01, 2.38, 11.19], [0.0, 6.6, 11.32], [2.87, 0.06, 11.51], [2.88, 4.4, 11.47], [2.85, 10.5, 11.85], [1.49, 4.59, 12.43], [4.26, 4.59, 12.43], [2.88, 7.81, 12.53], [0.0, 9.25, 13.41], [4.26, 1.57, 13.51], [1.49, 1.57, 13.51], [0.0, 6.55, 14.1], [2.88, 1.8, 14.47], [2.88, 6.14, 14.5], [2.88, 10.43, 14.59], [0.0, 3.81, 14.68], [0.0, 8.15, 14.7], [2.88, 3.4, 15.07], [-1.39, 8.38, 15.66], [1.39, 8.38, 15.66], [2.88, 0.7, 15.76], [0.0, 2.14, 16.64], [1.39, 5.36, 16.74], [-1.39, 5.36, 16.74], [2.88, 10.35, 17.33], [0.0, 5.59, 17.7], [0.0, 9.93, 17.73], [2.88, 3.32, 17.82], [2.88, 7.6, 17.9], [0.0, 1.04, 17.93], [0.0, 7.19, 18.3], [4.36, 1.27, 18.89], [1.39, 1.27, 18.89], [0.0, 4.5, 18.99], [2.88, 5.93, 19.87], [-1.49, 9.15, 19.97], [1.49, 9.15, 19.97], [2.9, 3.26, 20.57], [2.88, 9.35, 20.93], [-0.01, 2.82, 20.9], [-0.0, 7.14, 21.1], [2.88, 0.48, 21.18], [2.87, 4.85, 21.16], [-0.0, 0.03, 21.57], [1.47, 5.09, 22.1], [4.25, 5.08, 22.13], [2.86, 8.22, 22.17], [-0.12, 9.52, 22.99], [4.26, 2.06, 23.38], [1.48, 2.21, 23.07], [0.05, 6.91, 24.0], [2.78, 2.36, 24.19], [2.87, 6.76, 24.3], [-2.68, 10.84, 24.27], [-0.03, 4.25, 24.23], [0.01, 8.6, 24.41], [2.82, 3.96, 24.77], [-1.4, 8.76, 25.3], [1.48, 8.88, 25.17], [2.44, 1.22, 25.35], [-0.1, 3.1, 50.5], [4.22, 4.92, 49.32], [-1.53, 8.55, 49.32], [-0.1, 8.5, 47.94], [-0.1, 4.97, 47.94], [4.22, 4.91, 46.55], [-1.53, 8.55, 46.55], [-0.09, 3.1, 45.01], [-0.09, 6.73, 45.01], [4.22, 4.91, 43.46], [-1.53, 8.55, 43.46], [-0.09, 8.55, 42.07], [-0.09, 4.91, 42.07], [4.22, 4.91, 40.68], [-1.53, 8.55, 40.68], [-0.09, 3.1, 39.13], [-0.09, 6.73, 39.13], [4.22, 4.91, 37.58], [-1.53, 8.55, 37.58], [-0.09, 8.55, 36.19], [-0.09, 4.91, 36.19], [4.22, 4.91, 34.8], [-1.53, 8.55, 34.8], [-0.09, 3.1, 33.25], [-0.09, 6.73, 33.25], [4.22, 4.92, 31.57], [-1.53, 8.55, 31.79], [-0.09, 8.58, 30.41], [-0.09, 4.89, 30.18], [4.22, 4.94, 28.78], [-1.53, 8.54, 29.04], [-0.1, 6.93, 27.74], [2.78, 6.73, 50.5], [1.34, 8.55, 49.32], [4.22, 1.28, 49.32], [-0.1, 1.23, 47.94], [2.78, 8.6, 47.94], [1.34, 8.55, 46.55], [4.22, 1.28, 46.55], [2.78, 6.73, 45.01], [2.78, 10.36, 45.01], [1.35, 8.55, 43.46], [4.22, 1.28, 43.46], [-0.09, 1.28, 42.07], [2.78, 8.55, 42.07], [1.35, 8.55, 40.68], [4.22, 1.28, 40.68], [2.78, 6.73, 39.13], [2.78, 10.36, 39.13], [1.35, 8.55, 37.58], [4.22, 1.28, 37.58], [-0.09, 1.28, 36.19], [2.78, 8.55, 36.19], [1.35, 8.55, 34.8], [4.22, 1.28, 34.8], [2.78, 6.73, 33.25], [2.78, 10.36, 33.25], [1.35, 8.55, 31.79], [4.22, 1.28, 31.73], [-0.09, 1.3, 30.34], [2.78, 8.49, 30.41], [1.35, 8.53, 29.04], [4.23, 1.23, 28.96], [2.78, 10.25, 27.81], [-0.1, 10.37, 50.5], [1.34, 1.28, 49.32], [1.34, 4.91, 49.32], [2.78, 4.86, 47.94], [2.78, 1.34, 47.94], [1.34, 1.28, 46.55], [1.34, 4.91, 46.55], [-0.09, 10.36, 45.01], [2.78, 3.1, 45.01], [1.35, 1.28, 43.46], [1.35, 4.91, 43.46], [2.78, 4.91, 42.07], [2.78, 1.28, 42.07], [1.35, 1.28, 40.68], [1.35, 4.91, 40.68], [-0.09, 10.36, 39.13], [2.78, 3.1, 39.13], [1.35, 1.28, 37.58], [1.35, 4.91, 37.58], [2.78, 4.91, 36.19], [2.78, 1.28, 36.19], [1.35, 1.28, 34.8], [1.35, 4.91, 34.8], [-0.09, 10.36, 33.25], [2.78, 3.1, 33.25], [1.35, 1.28, 31.73], [1.35, 4.92, 31.57], [2.78, 4.98, 30.18], [2.78, 1.21, 30.34], [1.34, 1.22, 28.96], [1.34, 4.95, 28.78], [2.76, 2.96, 27.72]], "largest_force_eV_per_A": 0.05}, "notes_on_the_results": {"warnings": ["KAuO₂'s bare levels, and so the dipole, are those of its partly filled plane, and may be far from a real surface's. So may the line-up, where the crystals hardly bond."]}, "run_times": ["structure search with the learned potential PET-MAD and D3 (174 atoms): 420 s on 16 vCPUs (AMD EPYC).", "r²SCAN+rVV10 potentials and edges of a bulk crystal in our DFT code, 2 runs (4 to 13 atoms): 5 to 8 s each on 16 vCPUs (AMD EPYC).", "HSE06 band edges of a bulk crystal in our DFT code, 2 runs (4 to 13 atoms): 8 to 15 s each on 16 vCPUs (AMD EPYC, Intel Xeon).", "r²SCAN+rVV10 relaxation of a slab in our DFT code, 3 runs (78 to 174 atoms): 128 to 882 s each on 16 vCPUs (AMD EPYC, Intel Xeon).", "r²SCAN+rVV10 single point of a slab in our DFT code, 3 runs (78 to 174 atoms): 31 to 206 s each on 16 vCPUs (AMD EPYC)."]}